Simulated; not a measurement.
{"formula": "Y4MnOS6", "space_group": "P6_3mc", "property": "Bader charges", "method": {"name": "r²SCAN, with Bader's analysis of the density", "program": "our DFT code", "known_error": "In our tests on over 100 crystals, our DFT code's and VASP's mean charges of an element differed by 0.01 e in the median, and by about 0.3 e at most, in perchlorates, where our DFT code's match a calculation with all the electrons."}, "notes": ["A Bader charge is not an oxidation state: in a salt it's usually smaller, and in an alloy it also counts how the atoms share the space.", "Our own script averages the atoms' charges, and gives any maximum of the density on a bond between two like atoms of a non-metal or metalloid to those atoms.", "The remaining notes are on the crystal's structure and ground state.", "r²SCAN can choose the wrong magnetic order, or give one to a crystal that really has none."], "caution": "The crystal's structure or ground state is in some doubt; see the notes after the results.", "values": {"mean_charges_e": {"Y": 2.07, "Mn": 1.2, "O": -1.45, "S": -1.34}, "mean_basin_volumes_Å3": {"Y": 14.0, "Mn": 11.2, "O": 13.3, "S": 25.6}}, "structure": {"cell": {"a": 9.089, "c": 6.547}, "sites": [["Y", "2b", "1/3", "2/3", 0], ["Y", "6c", 0.2001, 0.7999, 0.4685], ["Mn", "2a", 0, 0, 0.2978], ["O", "2b", "1/3", "2/3", 0.3418], ["S", "6c", 0.1274, 0.8726, 0.0728], ["S", "6c", 0.4663, 0.5337, 0.745]], "relaxed_in": "r²SCAN", "starting_structure": "a guess, made by putting other elements into another crystal's structure, and relaxing or resizing it with learned potentials"}, "ground_state": {"method": "r²SCAN", "program": "our DFT code", "energy_above_hull_meV_per_atom": 53, "magnetic_order": "antiferromagnetic"}, "notes_on_the_results": {"notes": ["The remaining notes are on the crystal's structure and ground state.", "Without a U, the gap in r²SCAN of a compound with moments on an open d shell can be several times too narrow."]}, "run_times": {"this_property": ["Our DFT code, r²SCAN single point with Bader charges (24 atoms, 96 k-points, spin-polarised): 39 s on 16 vCPUs (AMD EPYC)."]}}